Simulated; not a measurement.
{"series": "Reactions of ScBr3 in the gas: exchange at Sc–Br", "what_changes": "the other molecule", "about": "These values are gathered from the members' own records, and the series may have further members that aren't given here. A pair of members is compared in the methods that have both. The methods disagree on it if two put it in opposite orders, each by more than any stated margin, and it's otherwise too close to tell if one is within that margin. Signs are counted likewise. A percentage is null where the mean size is within the margin. Agreement between methods doesn't show that they're right.", "quantities": [{"quantity": "the reaction's enthalpy at 298 K, in kJ/mol", "methods_and_checks": ["Single points in def2-TZVPD in PySCF, on ωB97X-D3(BJ) structures (or in a few cases ωB97X-V's) that the learned potential OrbMol-v2 proposed, with harmonic thermal terms. Each is one reaction of free molecules in the gas, which was listed by rule, and the pair may react faster in another way. Against measurements on small molecules, ωB97M-V missed three of our five marks. Its reaction enthalpies are off by 7 kJ/mol on average (8%) in 27 cases with no transition metal, which passed, and by 20 (24%) in 14 with one, which missed. Its 16 rates of abstraction are off threefold on average, which passed. Its 12 other rates are off twentyfold, and their changes between like cases by 106%, which missed. The worst are its only two of transition metals: Ti(NMe2)4 with NH3 is ten million times too slow, for no known reason, and Fe(CO)4 with H2, which changes spin, 20,000 times too fast. Its 20 activation energies are off by 7 kJ/mol (42%), which missed. In that order CCSD(T), which lacks that Ti case, is off by 6%, 16%, elevenfold, eightfold and 21%. Four more cases have no calculated rate. Nearly all the rates are of silanes and germanes, and none is of Mo, W, Ru, Rh or Ir, nor of an exchange between centres, a silylation, an addition to an oxo or a transfer of O."], "members": [{"member": "ScBr3 + (CH3)2NNH2 → Sc(CH3N(CH3)NH)Br2 + HBr", "note": "Its own record has doubts.", "ωB97M-V": 5.6, "PW6B95-D3(BJ)": 10.0, "PBE0-D3(BJ)": 10.9, "r²SCAN-D4": 10.9}, {"member": "ScBr3 + (CH3)3CNH2 → Sc((CH3)3CNH)Br2 + HBr", "note": "Its own record has doubts.", "ωB97M-V": 78.4, "PW6B95-D3(BJ)": 81.6, "PBE0-D3(BJ)": 81.0, "r²SCAN-D4": 82.9}, {"member": "ScBr3 + Al(C2H5)3 → Sc(C2H5)Br2 + Al(C2H5)2Br", "note": "Its own record has doubts.", "ωB97M-V": 16.0, "PW6B95-D3(BJ)": 18.4, "PBE0-D3(BJ)": 18.0, "r²SCAN-D4": 17.8}, {"member": "ScBr3 + Al(CH3)2Cl → ScBr2Cl + Al(CH3)2Br", "note": "Its own record has doubts.", "ωB97M-V": 1.1, "PW6B95-D3(BJ)": 2.1, "PBE0-D3(BJ)": 1.2, "r²SCAN-D4": 2.2}, {"member": "ScBr3 + Al(CH3)3 → Sc(CH3)Br2 + Al(CH3)2Br", "note": "Its own record has doubts.", "ωB97M-V": 40.8, "PW6B95-D3(BJ)": 46.1, "PBE0-D3(BJ)": 44.4, "r²SCAN-D4": 47.4}, {"member": "ScBr3 + Al(N(CH3)2)3 → Sc(N(CH3)2)Br2 + Al(N(CH3)2)2Br", "note": "Its own record has doubts.", "ωB97M-V": -4.4, "PW6B95-D3(BJ)": -3.1, "PBE0-D3(BJ)": -7.4, "r²SCAN-D4": -4.0}, {"member": "ScBr3 + AlCl3 → ScBr2Cl + AlBrCl2", "note": "Its own record has doubts.", "ωB97M-V": 1.6, "PW6B95-D3(BJ)": 2.1, "PBE0-D3(BJ)": 1.5, "r²SCAN-D4": 2.7}, {"member": "ScBr3 + AlH(CH3)2 → ScHBr2 + Al(CH3)2Br", "note": "Its own record has doubts.", "ωB97M-V": 43.4, "PW6B95-D3(BJ)": 52.5, "PBE0-D3(BJ)": 51.3, "r²SCAN-D4": 55.8}, {"member": "ScBr3 + AlH3 → ScHBr2 + AlH2Br", "note": "Its own record has doubts.", "ωB97M-V": 53.3, "PW6B95-D3(BJ)": 61.9, "PBE0-D3(BJ)": 61.2, "r²SCAN-D4": 65.1}, {"member": "ScBr3 + AlI3 → ScBr2I + AlBrI2", "note": "Its own record has doubts.", "ωB97M-V": 2.8, "PW6B95-D3(BJ)": 3.2, "PBE0-D3(BJ)": 3.5, "r²SCAN-D4": 1.7}, {"member": "ScBr3 + BCl3 → ScBr2Cl + BBrCl2", "ωB97M-V": 12.2, "PW6B95-D3(BJ)": 12.8, "PBE0-D3(BJ)": 12.4, "r²SCAN-D4": 12.3}, {"member": "ScBr3 + BH3 → ScHBr2 + BH2Br", "note": "Its own record has doubts.", "ωB97M-V": 126.6, "PW6B95-D3(BJ)": 132.7, "PBE0-D3(BJ)": 130.8, "r²SCAN-D4": 137.1}, {"member": "ScBr3 + CH3C(O)OH → Sc(CH3C(O)O)Br2 + HBr", "note": "Its own record has doubts.", "ωB97M-V": -71.6, "PW6B95-D3(BJ)": -65.6, "PBE0-D3(BJ)": -63.7, "r²SCAN-D4": -70.2}, {"member": "ScBr3 + CH3CH(CH3)OH → Sc(CH3CH(CH3)O)Br2 + HBr", "note": "Its own record has doubts.", "ωB97M-V": 2.5, "PW6B95-D3(BJ)": 6.7, "PBE0-D3(BJ)": 8.5, "r²SCAN-D4": 6.1}, {"member": "ScBr3 + CH3CH2OH → Sc(CH3CH2O)Br2 + HBr", "note": "Its own record has doubts.", "ωB97M-V": 3.9, "PW6B95-D3(BJ)": 8.2, "PBE0-D3(BJ)": 10.1, "r²SCAN-D4": 7.0}, {"member": "ScBr3 + CH3OH → Sc(CH3O)Br2 + HBr", "note": "Its own record has doubts.", "ωB97M-V": 5.2, "PW6B95-D3(BJ)": 9.5, "PBE0-D3(BJ)": 12.0, "r²SCAN-D4": 8.3}, {"member": "ScBr3 + CH3SH → Sc(CH3S)Br2 + HBr", "ωB97M-V": 73.7, "PW6B95-D3(BJ)": 72.5, "PBE0-D3(BJ)": 71.5, "r²SCAN-D4": 71.2}, {"member": "ScBr3 + Ga(CH3)3 → Sc(CH3)Br2 + Ga(CH3)2Br", "ωB97M-V": 53.0, "PW6B95-D3(BJ)": 56.5, "PBE0-D3(BJ)": 55.3, "r²SCAN-D4": 58.4}, {"member": "ScBr3 + GeH4 → ScHBr2 + GeH3Br", "ωB97M-V": 141.4, "PW6B95-D3(BJ)": 149.4, "PBE0-D3(BJ)": 149.0, "r²SCAN-D4": 157.5}, {"member": "ScBr3 + H2O2 → Sc(OOH)Br2 + HBr", "ωB97M-V": -19.8, "PW6B95-D3(BJ)": -14.8, "PBE0-D3(BJ)": -11.6, "r²SCAN-D4": -23.0}, {"member": "ScBr3 + HCOOH → Sc(HCOO)Br2 + HBr", "note": "Its own record has doubts.", "ωB97M-V": -58.8, "PW6B95-D3(BJ)": -52.9, "PBE0-D3(BJ)": -50.5, "r²SCAN-D4": -57.0}, {"member": "ScBr3 + HCl → ScBr2Cl + HBr", "ωB97M-V": -0.3, "PW6B95-D3(BJ)": 1.1, "PBE0-D3(BJ)": 1.6, "r²SCAN-D4": 0.3}, {"member": "ScBr3 + HI → ScBr2I + HBr", "ωB97M-V": 13.6, "PW6B95-D3(BJ)": 11.3, "PBE0-D3(BJ)": 10.2, "r²SCAN-D4": 11.9}, {"member": "ScBr3 + HN(CH3)2 → Sc(N(CH3)2)Br2 + HBr", "note": "Its own record has doubts.", "ωB97M-V": 75.4, "PW6B95-D3(BJ)": 78.6, "PBE0-D3(BJ)": 77.1, "r²SCAN-D4": 76.6}, {"member": "ScBr3 + In(CH3)3 → Sc(CH3)Br2 + In(CH3)2Br", "note": "Its own record has doubts.", "ωB97M-V": 34.9, "PW6B95-D3(BJ)": 37.3, "PBE0-D3(BJ)": 36.3, "r²SCAN-D4": 37.7}, {"member": "ScBr3 + N2H4 → Sc(NH2NH)Br2 + HBr", "note": "Its own record has doubts.", "ωB97M-V": 15.0, "PW6B95-D3(BJ)": 20.5, "PBE0-D3(BJ)": 20.8, "r²SCAN-D4": 18.5}, {"member": "ScBr3 + PH3 → Sc(PH2)Br2 + HBr", "ωB97M-V": 155.9, "PW6B95-D3(BJ)": 156.7, "PBE0-D3(BJ)": 151.8, "r²SCAN-D4": 156.9}, {"member": "ScBr3 + Si2Cl6 → Sc(SiCl3)Br2 + SiBrCl3", "note": "Its own record has doubts.", "ωB97M-V": 58.5, "PW6B95-D3(BJ)": 60.4, "PBE0-D3(BJ)": 66.9, "r²SCAN-D4": 67.4}, {"member": "ScBr3 + Si2H6 → Sc(SiH3)Br2 + SiH3Br", "ωB97M-V": 131.5, "PW6B95-D3(BJ)": 137.2, "PBE0-D3(BJ)": 137.4, "r²SCAN-D4": 144.7}, {"member": "ScBr3 + Si2H6 → ScHBr2 + SiH3SiH2Br", "ωB97M-V": 129.7, "PW6B95-D3(BJ)": 139.0, "PBE0-D3(BJ)": 137.6, "r²SCAN-D4": 145.6}, {"member": "ScBr3 + SiCl(CH3)3 → ScBr2Cl + SiBr(CH3)3", "note": "Its own record has doubts.", "ωB97M-V": 3.8, "PW6B95-D3(BJ)": 4.8, "PBE0-D3(BJ)": 3.7, "r²SCAN-D4": 4.9}, {"member": "ScBr3 + SiCl4 → ScBr2Cl + SiBrCl3", "ωB97M-V": 7.5, "PW6B95-D3(BJ)": 7.6, "PBE0-D3(BJ)": 7.0, "r²SCAN-D4": 8.3}, {"member": "ScBr3 + SiF4 → ScBr2F + SiBrF3", "note": "Its own record has doubts.", "ωB97M-V": 41.2, "PW6B95-D3(BJ)": 47.1, "PBE0-D3(BJ)": 43.3, "r²SCAN-D4": 45.1}, {"member": "ScBr3 + SiH(CH3)3 → ScHBr2 + SiBr(CH3)3", "ωB97M-V": 102.6, "PW6B95-D3(BJ)": 114.1, "PBE0-D3(BJ)": 111.3, "r²SCAN-D4": 118.5}, {"member": "ScBr3 + SiH2Cl2 → Sc(SiHCl2)Br2 + HBr", "note": "Its own record has doubts. ", "ωB97M-V": 151.1, "PW6B95-D3(BJ)": 147.2, "PBE0-D3(BJ)": 145.7, "r²SCAN-D4": 154.2}, {"member": "ScBr3 + SiH2Cl2 → ScBr2Cl + SiH2BrCl", "ωB97M-V": 5.5, "PW6B95-D3(BJ)": 6.1, "PBE0-D3(BJ)": 5.2, "r²SCAN-D4": 6.1}, {"member": "ScBr3 + SiH2Cl2 → ScHBr2 + SiHBrCl2", "ωB97M-V": 126.9, "PW6B95-D3(BJ)": 136.5, "PBE0-D3(BJ)": 134.9, "r²SCAN-D4": 141.1}, {"member": "ScBr3 + SiH2I2 → ScBr2I + SiH2BrI", "ωB97M-V": 2.5, "PW6B95-D3(BJ)": 2.6, "PBE0-D3(BJ)": 3.2, "r²SCAN-D4": 2.1}, {"member": "ScBr3 + SiH3N(CH3)2 → Sc(N(CH3)2)Br2 + SiH3Br", "note": "Its own record has doubts.", "ωB97M-V": 39.1, "PW6B95-D3(BJ)": 39.2, "PBE0-D3(BJ)": 36.3, "r²SCAN-D4": 37.6}, {"member": "ScBr3 + SiH4 → Sc(SiH3)Br2 + HBr", "ωB97M-V": 221.0, "PW6B95-D3(BJ)": 221.4, "PBE0-D3(BJ)": 214.1, "r²SCAN-D4": 226.9}, {"member": "ScBr3 + SiHCl3 → Sc(SiCl3)Br2 + HBr", "note": "Its own record has doubts.", "ωB97M-V": 145.9, "PW6B95-D3(BJ)": 141.0, "PBE0-D3(BJ)": 140.4, "r²SCAN-D4": 148.8}, {"member": "ScBr3 + TiCl4 → ScBr2Cl + TiBrCl3", "ωB97M-V": 1.1, "PW6B95-D3(BJ)": -0.2, "PBE0-D3(BJ)": 0.4, "r²SCAN-D4": 0.4}, {"member": "ScBr3 + Zn(C2H5)2 → Sc(C2H5)Br2 + Zn(C2H5)Br", "ωB97M-V": 14.6, "PW6B95-D3(BJ)": 16.7, "PBE0-D3(BJ)": 16.4, "r²SCAN-D4": 18.8}], "agreement": {"margin": 4.0, "all methods": {"on_each_member's_sign": {"agree": 33, "disagree": 0, "too_close_to_tell": 10}, "on_each_pair's_order": {"agree": 792, "disagree": 1, "too_close_to_tell": 110}}, "PW6B95-D3(BJ) against ωB97M-V": {"on_each_member's_sign": {"agree": 33, "disagree": 0, "too_close_to_tell": 10}, "on_each_pair's_order": {"agree": 802, "disagree": 1, "too_close_to_tell": 100}, "mean_difference": 3.07, "mean_absolute_difference_as_percent_of_the_mean_size": 6.9, "mean_absolute_difference_in_changes_between_members_as_percent_of_their_mean_size": 6.1}, "PBE0-D3(BJ) against ωB97M-V": {"on_each_member's_sign": {"agree": 34, "disagree": 0, "too_close_to_tell": 9}, "on_each_pair's_order": {"agree": 798, "disagree": 1, "too_close_to_tell": 104}, "mean_difference": 2.49, "mean_absolute_difference_as_percent_of_the_mean_size": 7.7, "mean_absolute_difference_in_changes_between_members_as_percent_of_their_mean_size": 7.4}, "r²SCAN-D4 against ωB97M-V": {"on_each_member's_sign": {"agree": 33, "disagree": 0, "too_close_to_tell": 10}, "on_each_pair's_order": {"agree": 803, "disagree": 1, "too_close_to_tell": 99}, "mean_difference": 4.16, "mean_absolute_difference_as_percent_of_the_mean_size": 8.8, "mean_absolute_difference_in_changes_between_members_as_percent_of_their_mean_size": 8.3}}}, {"quantity": "the enthalpy of the fastest path's highest saddle over the free reactants at 298 K, in kJ/mol", "methods_and_checks": ["Single points in def2-TZVPD in PySCF, on ωB97X-D3(BJ) structures (or in a few cases ωB97X-V's) that the learned potential OrbMol-v2 proposed, with harmonic thermal terms. Each is one reaction of free molecules in the gas, which was listed by rule, and the pair may react faster in another way. Against measurements on small molecules, ωB97M-V missed three of our five marks. Its reaction enthalpies are off by 7 kJ/mol on average (8%) in 27 cases with no transition metal, which passed, and by 20 (24%) in 14 with one, which missed. Its 16 rates of abstraction are off threefold on average, which passed. Its 12 other rates are off twentyfold, and their changes between like cases by 106%, which missed. The worst are its only two of transition metals: Ti(NMe2)4 with NH3 is ten million times too slow, for no known reason, and Fe(CO)4 with H2, which changes spin, 20,000 times too fast. Its 20 activation energies are off by 7 kJ/mol (42%), which missed. In that order CCSD(T), which lacks that Ti case, is off by 6%, 16%, elevenfold, eightfold and 21%. Four more cases have no calculated rate. Nearly all the rates are of silanes and germanes, and none is of Mo, W, Ru, Rh or Ir, nor of an exchange between centres, a silylation, an addition to an oxo or a transfer of O."], "members": [{"member": "ScBr3 + CH3C(O)OH → Sc(CH3C(O)O)Br2 + HBr", "note": "Its own record has doubts.", "ωB97M-V": -75.1, "PW6B95-D3(BJ)": -70.9, "PBE0-D3(BJ)": -77.1, "r²SCAN-D4": -87.1}, {"member": "ScBr3 + HCOOH → Sc(HCOO)Br2 + HBr", "note": "Its own record has doubts.", "ωB97M-V": -63.0, "PW6B95-D3(BJ)": -58.6, "PBE0-D3(BJ)": -63.3, "r²SCAN-D4": -72.2}, {"member": "ScBr3 + N2H4 → Sc(NH2NH)Br2 + HBr", "note": "Its own record has doubts.", "ωB97M-V": -20.2, "PW6B95-D3(BJ)": -16.4, "PBE0-D3(BJ)": -20.9, "r²SCAN-D4": -26.1}, {"member": "ScBr3 + Si2Cl6 → Sc(SiCl3)Br2 + SiBrCl3", "note": "Its own record has doubts.", "ωB97M-V": 68.1, "PW6B95-D3(BJ)": 48.2, "PBE0-D3(BJ)": 61.4, "r²SCAN-D4": 75.5}, {"member": "ScBr3 + Si2H6 → Sc(SiH3)Br2 + SiH3Br", "ωB97M-V": 95.2, "PW6B95-D3(BJ)": 83.4, "PBE0-D3(BJ)": 81.2, "r²SCAN-D4": 88.0}, {"member": "ScBr3 + SiCl(CH3)3 → ScBr2Cl + SiBr(CH3)3", "note": "Its own record has doubts.", "ωB97M-V": -6.5, "PW6B95-D3(BJ)": -10.0, "PBE0-D3(BJ)": -6.3, "r²SCAN-D4": -1.0}, {"member": "ScBr3 + SiCl4 → ScBr2Cl + SiBrCl3", "ωB97M-V": 43.2, "PW6B95-D3(BJ)": 35.4, "PBE0-D3(BJ)": 34.9, "r²SCAN-D4": 42.1}, {"member": "ScBr3 + SiF4 → ScBr2F + SiBrF3", "note": "Its own record has doubts.", "ωB97M-V": 6.1, "PW6B95-D3(BJ)": 6.4, "PBE0-D3(BJ)": 7.7, "r²SCAN-D4": 4.9}, {"member": "ScBr3 + SiH2Cl2 → ScBr2Cl + SiH2BrCl", "ωB97M-V": 11.6, "PW6B95-D3(BJ)": 6.4, "PBE0-D3(BJ)": 4.1, "r²SCAN-D4": 8.7}, {"member": "ScBr3 + SiH2Cl2 → ScHBr2 + SiHBrCl2", "ωB97M-V": 44.7, "PW6B95-D3(BJ)": 32.5, "PBE0-D3(BJ)": 32.5, "r²SCAN-D4": 38.1}, {"member": "ScBr3 + SiH2I2 → ScBr2I + SiH2BrI", "ωB97M-V": 15.4, "PW6B95-D3(BJ)": 3.7, "PBE0-D3(BJ)": 3.3, "r²SCAN-D4": 10.2}], "agreement": {"margin": 4.0, "all methods": {"on_each_member's_sign": {"agree": 9, "disagree": 0, "too_close_to_tell": 2}, "on_each_pair's_order": {"agree": 51, "disagree": 1, "too_close_to_tell": 3}}, "PW6B95-D3(BJ) against ωB97M-V": {"on_each_member's_sign": {"agree": 10, "disagree": 0, "too_close_to_tell": 1}, "on_each_pair's_order": {"agree": 51, "disagree": 0, "too_close_to_tell": 4}, "mean_difference": -5.4, "mean_absolute_difference_as_percent_of_the_mean_size": 18.9, "mean_absolute_difference_in_changes_between_members_as_percent_of_their_mean_size": 15.6}, "PBE0-D3(BJ) against ωB97M-V": {"on_each_member's_sign": {"agree": 10, "disagree": 0, "too_close_to_tell": 1}, "on_each_pair's_order": {"agree": 51, "disagree": 1, "too_close_to_tell": 3}, "mean_difference": -5.64, "mean_absolute_difference_as_percent_of_the_mean_size": 14.6, "mean_absolute_difference_in_changes_between_members_as_percent_of_their_mean_size": 10.9}, "r²SCAN-D4 against ωB97M-V": {"on_each_member's_sign": {"agree": 10, "disagree": 0, "too_close_to_tell": 1}, "on_each_pair's_order": {"agree": 52, "disagree": 0, "too_close_to_tell": 3}, "mean_difference": -3.49, "mean_absolute_difference_as_percent_of_the_mean_size": 14.3, "mean_absolute_difference_in_changes_between_members_as_percent_of_their_mean_size": 11.2}}}]}